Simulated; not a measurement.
{"reaction": "WO2Cl2 + (CH3)3CNH2 → WO2((CH3)3CNH)Cl + HCl", "what": "Protolysis in the gas: the (CH3)3CNH of (CH3)3CNH2 takes the place of Cl on W, and that leaves with its H.", "about": "One reaction of two uncharged molecules in the gas. The first is a precursor for atomic layer or chemical vapour deposition, a fragment of one or the product of its earlier exchanges, and the other a co-reactant, etchant, by-product or radical that it may meet. Such reactions run where doses overlap, and are only analogues of those on a surface. The reaction was listed by rule, so the same pair may react faster in another way, and its molecules may never have been made. Each is taken as a monomer, though some, such as BH3 and many of Al's, dimerise. Formulas show which atoms are joined, and no multiple bonds.", "method": {"program": "PySCF 2.15.1, in Gaussian basis sets with density fitting. Elements beyond Kr have scalar-relativistic core potentials, and lighter ones no relativity.", "search": "The learned potential OrbMol-v2 searched each molecule's shapes, conformers and spins. It sought the path from random guesses with the bonds half made, and by drawing the free molecules together, and followed each saddle down on both sides. Isomers of one complex are taken to interconvert freely.", "structures": "The lowest few forms of each molecule and the lowest path's saddles were relaxed in ωB97X-D3(BJ), in def2-TZVP with def2-SVP on C and H. So were that path's intermediates, and the reactants' complex and the deepest one where the potential binds them by over 34 kJ/mol, in one whole spin. That functional also gave the harmonic vibrations (by finite differences), the dipoles, the Mayer bond orders and the Hirshfeld charges, whose free atoms are spherical, spin-restricted Hartree–Fock ones.", "energies": "Single points on those structures in def2-TZVPD, with no counterpoise correction. ωB97M-V is the main method, and each molecule has the spin that is lowest in it. Open shells are unrestricted, and so is a singlet saddle, pair's complex or molecule with a partly filled d shell, where ωB97X-D3(BJ) finds that lower. Those states were tested for stability only in that functional, from which the others start. The d⁰ molecules of Cr, Ru and Os were tested too, unless a doubt says otherwise, but are taken as open shells only where all four functionals prefer that by 8 kJ/mol or more, since exact exchange favours it. Other singlet molecules are restricted and untested. r²SCAN has no exact exchange, and usually puts barriers too low. Spin–orbit coupling is left out, but for the levels of free O, OH and halogen atoms, which are from separate first-order PBE0 runs in our DFT code.", "CCSD(T)": "On restricted Hartree–Fock orbitals with a frozen core, in def2-TZVPP, plus MP2's change on going to def2-QZVPP. It isn't extrapolated to a complete basis. Transition metals' outer s and p shells, and the d shells of Ga to Br and In to I, are correlated in these valence bases with no counterpoise correction, which overbinds their saddles and complexes (by up to 26 kJ/mol, or 39%, in a few tests in MP2).", "thermal_terms": "Ideal gases at 1 bar, of rigid rotors with unscaled harmonic vibrations, each in one conformer. The entropy of modes under about 100 cm⁻¹ is damped by Grimme's formula. All the methods share these terms.", "rates": "Transition-state theory from the free reactants over each saddle, with Eckart's tunnelling. That is in series with their meeting, as hard spheres 5 Å across, and with the products' parting, by detailed balance with such a meeting (or for a single product, with its falling apart at kT/h). They're forward rates, in the limit of high pressure, with any complex in a steady state. An error of 10 kJ/mol changes one eightfold at 300 °C. The shared entropies' error can be tenfold too, and isn't in the spread."}, "known_errors": ["Against measurements on small molecules, ωB97M-V missed three of our five marks. Its reaction enthalpies are off by 7 kJ/mol on average (8%) in 27 cases with no transition metal, which passed, and by 20 (24%) in 14 with one, which missed. Its 16 rates of abstraction are off threefold on average, which passed. Its 12 other rates are off twentyfold, and their changes between like cases by 106%, which missed. The worst are its only two of transition metals: Ti(NMe2)4 with NH3 is ten million times too slow, for no known reason, and Fe(CO)4 with H2, which changes spin, 20,000 times too fast. Its 20 activation energies are off by 7 kJ/mol (42%), which missed. In that order CCSD(T), which lacks that Ti case, is off by 6%, 16%, elevenfold, eightfold and 21%. Four more cases have no calculated rate. Nearly all the rates are of silanes and germanes, and none is of Mo, W, Ru, Rh or Ir, nor of an exchange between centres, a silylation, an addition to an oxo or a transfer of O.", "In 47 random cases with a rate, most of them small, a separate search from other random starts gave one over ten times higher in 1 (2%), by 300,000 times, and over ten times lower in 2.", "DFT refines only the potential's lowest saddle for a stage, unless that fails. "], "molecules": {"WO2Cl2": {"spin": "singlet", "reacting_bonds": ["W–Cl 2.25 Å, order 1.09"], "charges_e": ["W +0.78"], "dipole_D": 1.84, "symmetry_number": 2}, "(CH3)3CNH2": {"spin": "singlet", "reacting_bonds": ["H–N 1.02 Å, order 0.99"], "dipole_D": 1.29, "symmetry_number": 1}, "WO2((CH3)3CNH)Cl": {"spin": "singlet", "reacting_bonds": ["W–N 1.92 Å, order 1.20"], "charges_e": ["W +0.77"], "dipole_D": 5.09, "symmetry_number": 1}, "HCl": {"spin": "singlet", "reacting_bonds": ["H–Cl 1.28 Å, order 0.99"], "dipole_D": 1.26, "symmetry_number": 1}}, "reaction_enthalpy_at_298_K_kJ_mol": {"ωB97M-V": 9.1, "PW6B95-D3(BJ)": 10.9, "PBE0-D3(BJ)": 10.5, "r²SCAN-D4": 14.9, "CCSD(T)": 4.9, "range": "10.0 kJ/mol, 99% of their mean size", "signs": "agree"}, "of_which_zero_point_kJ_mol": -11.7, "reaction_entropy_at_298_K_J_mol_K": -25.8, "ωB97M-V_reaction_free_energy_at_1_bar_kJ_mol": {"100 °C": 19.3, "200 °C": 22.5, "300 °C": 25.7, "400 °C": 28.8}, "paths": [{"whole_spin": "singlet", "tries": 176, "path": "The lowest found. A lower one may exist.", "stages": [{"saddle_between": "the reactants' complex and the products' complex, by descents on the potential, whose saddle is like this one", "imaginary_mode_cm-1": "400i", "enthalpy_over_the_free_reactants_at_298_K_kJ_mol": {"ωB97M-V": 32.1, "PW6B95-D3(BJ)": 32.0, "PBE0-D3(BJ)": 22.5, "r²SCAN-D4": 22.5, "range": "9.6 kJ/mol, 35% of their mean size", "signs": "agree"}, "of_which_zero_point_kJ_mol": -9.6, "entropy_at_298_K_J_mol_K": -180.6, "parting": ["W–Cl 3.09 Å, order 0.25", "H–N 1.49 Å, order 0.22"], "forming": ["W–N 2.02 Å, order 0.87", "H–Cl 1.42 Å, order 0.71"], "charge_on_the_first_reactants_atoms_e": -0.2, "structure_Å": "W 0.00 0.00 0.00; Cl -0.42 2.15 -0.62; Cl -2.49 -0.35 -1.79; O 1.58 0.06 0.59; O -0.95 -0.49 1.30; C 2.32 -2.31 -1.74; H 2.12 -3.33 -1.37; H 2.71 -1.71 -0.91; H 3.10 -2.38 -2.52; C 1.04 -1.69 -2.32; C 0.47 -2.56 -3.44; H -0.45 -2.12 -3.85; H 1.20 -2.68 -4.25; H 0.22 -3.57 -3.06; C 1.31 -0.27 -2.83; H 0.38 0.21 -3.17; H 2.01 -0.29 -3.67; H 1.77 0.36 -2.05; N 0.01 -1.59 -1.25; H -0.16 -2.48 -0.80; H -1.33 -1.16 -1.73"}], "lowest_complexes_found": [{"what": "the reactants' complex", "enthalpy_over_the_free_reactants_at_298_K_kJ_mol": {"ωB97M-V": -97.5, "PW6B95-D3(BJ)": -94.7, "PBE0-D3(BJ)": -97.1, "r²SCAN-D4": -93.4, "range": "4.1 kJ/mol, 4% of their mean size", "signs": "agree"}, "entropy_at_298_K_J_mol_K": -180.4, "parting": ["W–Cl 2.36 Å, order 0.89", "H–N 1.02 Å, order 0.95"], "forming": ["W–N 2.27 Å, order 0.47", "H–Cl 2.53 Å, order 0.02"], "charge_on_the_first_reactants_atoms_e": -0.32}]}], "rates": {"°C": [100, 200, 300, 400], "log10_rate_constant_cm3_per_molecule_and_s": {"ωB97M-V": [-20.4, -19.4, -18.7, -18.2], "PW6B95-D3(BJ)": [-20.4, -19.4, -18.7, -18.2], "PBE0-D3(BJ)": [-19.1, -18.3, -17.8, -17.5], "r²SCAN-D4": [-19.1, -18.3, -17.8, -17.5], "range": [1.3, 1.1, 0.9, 0.7]}, "ωB97M-V_log10_chance_per_collision": [-10.9, -9.9, -9.3, -8.8], "ωB97M-V_limited_at_300_°C_by": "a saddle", "ωB97M-V_tunnelling_factor_at_the_highest_saddle": [1.1, 1.1, 1.0, 1.0]}, "run_times": ["search over shapes, conformers and spins, with the learned potential OrbMol-v2, 4 runs (2 to 19 atoms): 10 to 87 s each on 4 vCPUs (AMD EPYC, Intel Xeon).", "ωB97X-D3(BJ) relaxations and vibrations, and single points in four functionals, in PySCF, 2 runs (5 to 19 atoms): 180 to 1,455 s each on 8 vCPUs (AMD EPYC).", "ωB97X-D3(BJ) relaxations and vibrations, and single points in four functionals, in PySCF, 2 runs (2 to 16 atoms): 8 to 340 s each on 4 vCPUs (AMD EPYC).", "search for a reaction's path, with the learned potential OrbMol-v2, 2 runs (21 atoms): 635 to 712 s each on 16 vCPUs (AMD EPYC).", "ωB97X-D3(BJ) saddle search and vibrations, and single points in four functionals, in PySCF (21 atoms): 1,538 s on 16 vCPUs (Intel Xeon).", "ωB97X-D3(BJ) relaxation of a complex, its vibrations, and single points in four functionals, in PySCF (21 atoms): 1,272 s on 16 vCPUs (AMD EPYC).", "CCSD(T) in a triple-zeta basis, and MP2 in that and a quadruple-zeta one, in PySCF (5 atoms): 248 s on 8 vCPUs (AMD EPYC).", "CCSD(T) in a triple-zeta basis, and MP2 in that and a quadruple-zeta one, in PySCF (16 atoms): 439 s on 16 vCPUs (AMD EPYC).", "CCSD(T) in a triple-zeta basis, and MP2 in that and a quadruple-zeta one, in PySCF (19 atoms): 7,935 s on 32 vCPUs (Intel Xeon).", "CCSD(T) in a triple-zeta basis, and MP2 in that and a quadruple-zeta one, in PySCF (2 atoms): 4 s on 4 vCPUs (AMD EPYC)."]}